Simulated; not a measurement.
{"series": "Adsorption of the compounds MMe3 on Si(100)-(2×1), with one OH and one H on each dimer, and every OH on the same side of the row", "what_changes": "the central atom M", "about": "These values are gathered from the members' own records, and the series may have further members that aren't given here. A pair of members is compared in the methods that have both. The methods disagree on it if two put it in opposite orders, each by more than any stated margin, and it's otherwise too close to tell if one is within that margin. Signs are counted likewise. A percentage is null where the mean size is within the margin. Agreement between methods doesn't show that they're right.", "quantities": [{"quantity": "adsorption energy, in eV", "methods_and_checks": ["Plane-wave PAW DFT, with one adsorbate in a periodic slab's cell. A learned potential proposed the poses, r²SCAN+rVV10 relaxed the best, and the other functionals took its lowest structure, which they relaxed again on metals and left as it was elsewhere, so another form may be lower in them. Each value is for the lowest structure found in which the adsorbate stays whole, counted from the clean slab and the free adsorbate, and is negative for binding. A member that reacted in every start, or in effect in its lowest structure, is missing. Reactions weren't searched for and no barrier was calculated, so a member with no remark on a lower product may be only metastable too. Members can also differ in their cell, as each one's coverage shows, and unlike surfaces in their slab's thickness and in how fully they're ended."], "members": [{"member": "BMe3", "note": "0.8 per nm²; B bonded to the surface's O at 1.76 Å; counted from a metastable form of the clean slab; its class is unchecked against measurements", "r²SCAN+rVV10": -0.51, "rev-vdW-DF2": -0.48, "RPBE-D3": -0.37, "HSE06-D3": -0.53, "ωB97M-V": -0.59}, {"member": "AlMe3", "note": "0.8 per nm²; Al bonded to the surface's O at 1.95 Å; counted from a metastable form of the clean slab; counted from the monomer, though its vapour can be largely dimers; the search also met a lower product of a reaction, at -1.91 eV in r²SCAN+rVV10; its class is unchecked against measurements", "r²SCAN+rVV10": -1.3, "rev-vdW-DF2": -1.15, "RPBE-D3": -1.03, "HSE06-D3": -1.31, "ωB97M-V": -1.34}, {"member": "GaMe3", "note": "0.8 per nm²; Ga bonded to the surface's O at 2.15 Å; counted from a metastable form of the clean slab; its class is unchecked against measurements", "r²SCAN+rVV10": -0.9, "rev-vdW-DF2": -0.75, "RPBE-D3": -0.66, "HSE06-D3": -0.89, "ωB97M-V": -0.93}, {"member": "InMe3", "note": "0.8 per nm²; In bonded to the surface's O at 2.36 Å; counted from a metastable form of the clean slab; its class is unchecked against measurements", "r²SCAN+rVV10": -0.91, "rev-vdW-DF2": -0.76, "RPBE-D3": -0.67, "HSE06-D3": -0.92, "ωB97M-V": -0.95}], "agreement": {"margin": 0.05, "all methods": {"on_each_member's_sign": {"agree": 4, "disagree": 0}, "on_each_pair's_order": {"agree": 5, "disagree": 0, "too_close_to_tell": 1}}, "rev-vdW-DF2 against r²SCAN+rVV10": {"on_each_member's_sign": {"agree": 4, "disagree": 0}, "on_each_pair's_order": {"agree": 5, "disagree": 0, "too_close_to_tell": 1}, "mean_difference": 0.12, "mean_absolute_difference_as_percent_of_the_mean_size": 13.3, "mean_absolute_difference_in_changes_between_members_as_percent_of_their_mean_size": 15.1}, "RPBE-D3 against r²SCAN+rVV10": {"on_each_member's_sign": {"agree": 4, "disagree": 0}, "on_each_pair's_order": {"agree": 5, "disagree": 0, "too_close_to_tell": 1}, "mean_difference": 0.223, "mean_absolute_difference_as_percent_of_the_mean_size": 24.6, "mean_absolute_difference_in_changes_between_members_as_percent_of_their_mean_size": 16.4}, "HSE06-D3 against r²SCAN+rVV10": {"on_each_member's_sign": {"agree": 4, "disagree": 0}, "on_each_pair's_order": {"agree": 5, "disagree": 0, "too_close_to_tell": 1}, "mean_difference": -0.0075, "mean_absolute_difference_as_percent_of_the_mean_size": 1.4, "mean_absolute_difference_in_changes_between_members_as_percent_of_their_mean_size": 3.8}, "ωB97M-V against r²SCAN+rVV10": {"on_each_member's_sign": {"agree": 4, "disagree": 0}, "on_each_pair's_order": {"agree": 5, "disagree": 0, "too_close_to_tell": 1}, "mean_difference": -0.0475, "mean_absolute_difference_as_percent_of_the_mean_size": 5.2, "mean_absolute_difference_in_changes_between_members_as_percent_of_their_mean_size": 6.3}}}]}